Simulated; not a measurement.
{"material": "R32 Ni₃S₂(01-12) on P-3m1 MgCl₂(0001)", "family": "metals on semiconductors and insulators", "design": {"substrate": "MgCl2", "film": "Ni3S2", "fit": 1}, "method": "One abrupt interface between two stoichiometric slabs in vacuum, at 0 K, with the film strained to the substrate. Indices are on the axes of each space group's standard setting. Each crystal was relaxed beforehand in r²SCAN+rVV10 in VASP. The learned potential PET-MAD ranked its faces and endings, and with D3 chose the arrangement, and but for magnetic metals and some other magnets set the film's thinning and inner displacements and each slab's far face, which DFT holds as they are. r²SCAN+rVV10 in our DFT code (PAW, 480 eV, dipole correction) relaxed up to 6 Å on each side of the interface, and the same atoms of each slab alone, for up to three pairs of endings. The values are those of the pair with the highest work of separation less the cost of its two cuts, which is the potential's less what the bare slabs gain in DFT. Band edges are those of the unstrained bulk crystals in HSE06, plus any spin–orbit shift from r²SCAN in VASP, lined up by the atoms' potentials in each slab's middle, and followed to the interface along any field there.", "check_against_measurements": {"summary": "The barriers were compared with published measurements on 249 pairs, whatever face was measured and with a pair's two barriers related by its measured gap, and were 0.45 eV off for electrons and 0.53 for holes (root mean square), with the largest misses on wide gaps. Their differences between two substrates under one metal beat predicting none, though for electrons only narrowly without the gaps of over 5 eV, but those between two metals on one substrate didn't: they were 0.44 eV off against 0.38, though 70% of those measured at 0.2 eV or more had the right sign. The works were compared with those of 62 pairs, mostly from liquid drops on ceramics or glass and then raised by 28% (the median by which the solid metals' calculated surface energies exceed their liquids' measured surface tensions), and were 0.76 J/m² too high on average, most of all on nitrides, SiC and diamond, and their differences were worse than predicting none (1.04 against 0.54 J/m²). The dipole is unchecked. Where two metals' barriers were calculated to differ by 0.65 eV or more, the measured difference was typically a third of that, so a ranking of metals is the calculation's, and may not hold in real contacts. The 25 electron barriers that were calculated at 0.6 eV or less, with 1.5 eV or more for holes, were 0.5 eV too low on average. About a fifth of the library was added after this comparison: most of its magnets, ordered alloys and semimetals, every crystal of over 24 atoms, and those with Pr, Nd or a noble gas. Eleven electron barriers with those metals, seven of them Cr's, were then 0.77 eV off, or 0.43 without Cr on BN, which was 2.2 eV too low. Three more were stopped unfinished.", "properties": {"electron barrier": {"bar": "missed, with an error in a change of substrate of 0.63 eV, against a bar of 0.40 and 1.31 for predicting no change", "least_change_taken_as_resolved": "0.65 eV"}, "hole barrier": {"bar": "missed, with an error in a change of substrate of 0.80 eV, against a bar of 0.40 and 1.71 for predicting no change", "least_change_taken_as_resolved": "0.8 eV"}}, "failed": {"a barrier's change between two metals on one substrate": "an error of 0.44 eV, against a bar of 0.40 and 0.38 for predicting no change", "work of separation": "an error in a change of 1.04 J/m², against a bar of 0.45 and 0.54 for predicting no change"}}, "known_limit": "Against measurements of liquid metals on crystals with a gap, this method's works of separation did worse than predicting no change. They are those of ideal, clean faces, and can be many times the measured ones, above all on diamond, SiC and nitrides.", "warnings": ["Nothing tests how far the two crystals would react in time, or whether this interface could be grown. Other faces, endings or oxygen contents can give very different values."], "caution": "Some of these results are doubtful; see the notes after them.", "substrate": {"formula": "MgCl2", "space_group": "P-3m1", "lattice_lengths_A": [3.615, 3.615, 5.845], "face": "(0001)", "cells_in_the_ending": 1, "outer_planes_before_relaxing": "Cl, Mg at 1.4 Å, Cl at 2.7 Å", "on_the_relaxed_bare_face": "each element's outermost atom lies at a depth of 0.0 Å for Cl and 1.4 Å for Mg", "hse06_gap_eV": 7.0, "r2scan_rvv10_gap_without_spin_orbit_coupling_eV": 6.38, "spin_orbit_coupling_included": false, "bare_ionisation_energy_eV": 8.92, "bare_electron_affinity_eV": 1.92}, "film": {"formula": "Ni3S2", "space_group": "R32", "lattice_lengths_A": [5.659, 5.659, 7.032], "face": "(01-12)", "cells_in_the_ending": 1, "outer_planes_before_relaxing": "Ni, Ni at 0.7 Å, S₂ at 1.4 Å, Ni at 2.1 Å", "on_the_relaxed_bare_face": "each element's outermost atom lies at a depth of 0.0 Å for S and 0.5 Å for Ni", "note": "The lattice lengths are the unstrained crystal's, and the bare levels the strained film's.", "bare_work_function_eV": 4.95}, "fit": "5 cells of Ni₃S₂(01-12) on 10 of MgCl₂(0001), with [20-2-1] along [11-20], in 113.2 Å² and 245 atoms; the film is strained by +4.4% and −4.8% in the plane and +0.5% along its normal", "values": {"electron_barrier_eV": 2.29, "hole_barrier_eV": 4.71, "work_of_separation_J_per_m2": 0.27, "shortest_distance_across_A": 2.52, "interface_dipole_eV": 0.75}, "standard_errors": {}, "definitions": {"electron_barrier_eV": "The substrate's conduction edge less the Fermi level.", "hole_barrier_eV": "The Fermi level less the substrate's valence edge.", "work_of_separation_J_per_m2": "The energy to part the interface into two relaxed slabs, with the film still strained.", "shortest_distance_across_A": "The shortest distance between an atom of the substrate and one of the film.", "interface_dipole_eV": "How far joining raises the film's levels against the substrate's, from where a common vacuum level puts them."}, "search": ["the learned potential PET-MAD, with D3's dispersion, relaxed 48 placings of 3 pairs of endings, and has a work of separation of 0.41 J/m² for this one", "MgCl₂ ends, before relaxing and in one cell of its face, in Cl, Mg at 1.4 Å, Cl at 2.7 Å", "Ni₃S₂ ends, before relaxing and in one cell of its face, in Ni, Ni at 0.7 Å, S₂ at 1.4 Å, Ni at 2.1 Å", "Ni₃S₂ is chiral, and the search may have laid it in either hand"], "other_endings": ["in the same DFT with Ni₃S₂ ending in Ni, S₂ at 0.7 Å, Ni at 1.4 Å, Ni at 2.1 Å, which ranks 0.20 J/m² behind: electron barrier 3.21 eV, hole barrier 3.79 eV, dipole +0.14 eV and work of separation 0.26 J/m², with a bare work function of 5.27 eV for Ni₃S₂ and Ni–Cl nearest across (its joined cell's furthest atom, of Ni, moved 0.96 Å)", "in the same DFT with Ni₃S₂ ending in S, Ni at 0.7 Å, Ni at 1.4 Å, Ni at 2.1 Å (the cut goes through a plane of S₂, and leaves it partly filled, with S), which ranks 0.28 J/m² behind: electron barrier 3.13 eV, hole barrier 3.87 eV, dipole +0.04 eV and work of separation 0.18 J/m², with a bare work function of 5.09 eV for Ni₃S₂ and S–Cl nearest across (its joined cell's furthest atom, of Ni, moved 0.34 Å)"], "bonding": "shortest distance across 2.52 Å (Ni–Cl, the film's atom first); contacts within 1.17 times their covalent radii and 0.7 Å of both atoms' shortest: Ni–Cl 1.8 per nm² at 2.52–2.57 Å", "structure": {"cell_A": [[-7.23, 0.0, 0.0], [-1.807, -15.652, 0.0], [0.0, 0.0, 50.4]], "symbols": "Cl Mg Cl Cl Mg Cl Cl Mg Cl Cl Mg Cl Cl Mg Cl Cl Mg Cl Cl Mg Cl Cl Mg Cl Cl Mg Cl Cl Mg Cl Cl Mg Cl Cl Mg Cl Cl Mg Cl Cl Mg Cl Cl Mg Cl Cl Mg Cl Cl Mg Cl Cl Mg Cl Cl Mg Cl Cl Mg Cl Cl Mg Cl Cl Mg Cl Cl Mg Cl Cl Mg Cl Cl Mg Cl Cl Mg Cl Cl Mg Cl Cl Mg Cl Cl Mg Cl Cl Mg Cl Cl Mg Cl Cl Mg Cl Cl Mg Cl Cl Mg Cl Cl Mg Cl Cl Mg Cl Cl Mg Cl Cl Mg Cl Cl Mg Cl Cl Mg Cl Ni S S Ni Ni Ni S S Ni Ni Ni S S Ni Ni Ni S S Ni Ni Ni S S Ni Ni Ni S S Ni Ni Ni S S Ni Ni Ni S S Ni Ni Ni S S Ni Ni Ni S S Ni Ni Ni S S Ni Ni Ni S S Ni Ni Ni S S Ni Ni Ni S S Ni Ni Ni S S Ni Ni Ni S S Ni Ni Ni S S Ni Ni Ni S S Ni Ni Ni S S Ni Ni Ni S S Ni Ni Ni S S Ni Ni Ni S S Ni Ni Ni S S Ni Ni Ni S S Ni Ni Ni S S Ni Ni", "substrate_atoms": 120, "positions_from_the_learned_potential_A": [[-5.43, -11.48, 7.43], [-7.24, -12.53, 8.81], [-7.23, -10.44, 10.17], [-5.42, -11.48, 13.27], [-7.23, -12.52, 14.63], [-7.23, -10.43, 16.0], [-5.42, -11.48, 19.11], [-7.23, -12.52, 20.48], [-7.23, -10.43, 21.84], [-5.42, -11.42, 24.88], [-7.19, -12.49, 26.22], [-7.2, -10.44, 27.66], [-1.81, -11.48, 7.43], [-3.62, -12.53, 8.81], [-3.62, -10.44, 10.17], [-1.81, -11.48, 13.27], [-3.61, -12.52, 14.63], [-3.61, -10.43, 16.0], [-1.81, -11.48, 19.11], [-3.61, -12.52, 20.48], [-3.61, -10.43, 21.84], [-1.79, -11.48, 24.91], [-3.65, -12.48, 26.21], [-3.57, -10.43, 27.64], [-3.62, -8.35, 7.43], [-5.43, -9.4, 8.81], [-5.43, -7.31, 10.17], [-3.61, -8.35, 13.27], [-5.42, -9.39, 14.63], [-5.42, -7.3, 16.0], [-3.61, -8.35, 19.11], [-5.42, -9.39, 20.48], [-5.42, -7.3, 21.84], [-3.58, -8.32, 24.95], [-5.4, -9.36, 26.3], [-5.39, -7.27, 27.7], [-5.43, -5.22, 7.43], [-7.24, -6.27, 8.81], [-7.23, -4.18, 10.17], [-5.42, -5.22, 13.27], [-7.23, -6.26, 14.63], [-7.23, -4.17, 16.0], [-5.42, -5.22, 19.11], [-7.23, -6.26, 20.48], [-7.23, -4.17, 21.84], [-5.43, -5.21, 24.9], [-7.19, -6.23, 26.31], [-7.22, -4.14, 27.67], [-7.23, -8.35, 7.43], [-1.81, -9.4, 8.81], [-1.81, -7.31, 10.17], [-7.23, -8.35, 13.27], [-1.81, -9.39, 14.63], [-1.81, -7.3, 16.0], [-7.23, -8.35, 19.11], [-1.81, -9.39, 20.48], [-1.81, -7.3, 21.84], [-7.22, -8.32, 24.97], [-1.78, -9.41, 26.27], [-1.78, -7.31, 27.75], [-1.81, -5.22, 7.43], [-3.62, -6.27, 8.81], [-3.62, -4.18, 10.17], [-1.81, -5.22, 13.27], [-3.61, -6.26, 14.63], [-3.61, -4.17, 16.0], [-1.81, -5.22, 19.11], [-3.61, -6.26, 20.48], [-3.61, -4.17, 21.84], [-1.8, -5.24, 24.96], [-3.64, -6.24, 26.26], [-3.65, -4.16, 27.62], [-3.62, -2.09, 7.43], [-5.43, -3.14, 8.81], [-5.43, -1.05, 10.17], [-3.61, -2.09, 13.27], [-5.42, -3.13, 14.63], [-5.42, -1.04, 16.0], [-3.61, -2.09, 19.11], [-5.42, -3.13, 20.48], [-5.42, -1.04, 21.84], [-3.62, -2.08, 24.9], [-5.44, -3.11, 26.23], [-5.46, -1.02, 27.62], [-7.23, -2.09, 7.43], [-1.81, -3.14, 8.81], [-1.81, -1.05, 10.17], [-7.23, -2.09, 13.27], [-1.81, -3.13, 14.63], [-1.81, -1.04, 16.0], [-7.23, -2.09, 19.11], [-1.81, -3.13, 20.48], [-1.81, -1.04, 21.84], [-7.25, -2.09, 24.88], [-1.82, -3.12, 26.26], [-1.83, -1.03, 27.65], [-3.62, -14.61, 7.43], [-3.62, -0.0, 8.81], [-5.43, -13.57, 10.17], [-3.61, -14.61, 13.27], [-5.42, -15.65, 14.63], [-5.42, -13.57, 16.0], [-3.61, -14.61, 19.11], [-5.42, -15.65, 20.48], [-5.42, -13.57, 21.84], [-3.62, -14.59, 24.9], [-5.44, -15.64, 26.24], [-5.42, -13.53, 27.61], [-7.23, -14.61, 7.43], [-0.01, -0.0, 8.81], [-1.81, -13.57, 10.17], [-7.23, -14.61, 13.27], [0.0, 0.0, 14.63], [-1.81, -13.57, 16.0], [-7.23, -14.61, 19.11], [0.0, 0.0, 20.48], [-1.81, -13.57, 21.84], [-7.25, -14.58, 24.9], [-0.02, -0.02, 26.21], [-1.84, -13.56, 27.65], [-5.35, -13.2, 42.97], [-4.6, -15.12, 42.71], [-8.46, -14.95, 42.5], [-4.67, -0.34, 41.98], [-5.54, -11.7, 41.1], [-7.82, -14.46, 40.45], [-2.41, -13.26, 39.71], [-6.11, -13.25, 39.64], [-4.23, -14.34, 39.0], [-7.92, -13.26, 38.27], [-5.54, -12.83, 37.54], [-4.82, -14.78, 36.84], [-3.8, -11.66, 36.79], [-4.82, -0.23, 36.14], [-5.62, -11.65, 35.39], [-7.89, -14.28, 34.61], [-2.48, -13.18, 33.91], [-6.17, -13.13, 33.75], [-4.26, -14.32, 33.16], [-7.96, -13.03, 32.35], [-5.6, -13.16, 31.44], [-3.79, -14.3, 30.79], [-4.69, -11.23, 30.77], [-5.48, -15.55, 30.51], [-6.72, -10.87, 31.0], [-1.01, -0.68, 42.97], [-7.49, -2.6, 42.71], [-4.12, -2.43, 42.5], [-2.14, -3.47, 41.98], [-3.01, -14.83, 41.1], [-3.48, -1.93, 40.45], [-5.3, -0.74, 39.71], [-1.77, -0.73, 39.64], [-7.12, -1.81, 39.0], [-3.59, -0.74, 38.27], [-1.2, -0.31, 37.54], [-0.48, -2.26, 36.84], [-8.5, -14.79, 36.79], [-2.29, -3.36, 36.14], [-3.09, -14.78, 35.39], [-3.56, -1.85, 34.76], [-5.37, -0.61, 34.02], [-1.86, -0.66, 33.94], [-7.17, -1.65, 33.31], [-3.7, -0.86, 32.65], [-1.37, -0.42, 31.76], [-0.28, -2.08, 31.02], [-7.27, -14.4, 30.68], [-2.15, -2.78, 30.49], [-1.9, -13.6, 30.05], [-5.71, -3.81, 42.97], [-4.96, -5.73, 42.71], [-1.59, -5.56, 42.5], [-6.84, -6.6, 41.98], [-5.9, -2.31, 41.1], [-0.95, -5.07, 40.45], [-2.77, -3.87, 39.71], [-6.47, -3.86, 39.64], [-4.59, -4.95, 39.0], [-1.06, -3.87, 38.27], [-5.9, -3.44, 37.54], [-5.18, -5.39, 36.84], [-4.16, -2.26, 36.79], [-6.99, -6.49, 36.14], [-5.98, -2.26, 35.39], [-1.06, -4.98, 34.63], [-2.87, -3.78, 33.99], [-6.56, -3.75, 33.95], [-4.72, -4.89, 33.24], [-1.07, -3.66, 32.54], [-5.9, -3.24, 31.82], [-5.69, -5.35, 31.22], [-4.12, -2.07, 30.85], [-0.72, -6.01, 32.04], [-5.85, -0.77, 31.25], [-3.18, -6.94, 42.97], [-2.43, -8.86, 42.71], [-6.29, -8.69, 42.5], [-4.31, -9.73, 41.98], [-3.37, -5.44, 41.1], [-5.65, -8.2, 40.45], [-7.47, -7.0, 39.71], [-3.94, -6.99, 39.64], [-2.06, -8.08, 39.0], [-5.76, -7.0, 38.27], [-3.37, -6.57, 37.54], [-2.65, -8.52, 36.84], [-1.63, -5.4, 36.79], [-4.46, -9.62, 36.14], [-3.45, -5.39, 35.39], [-5.77, -8.1, 34.68], [-7.56, -6.94, 33.97], [-4.06, -6.9, 33.91], [-2.23, -7.96, 33.22], [-5.81, -7.11, 32.42], [-3.46, -6.38, 31.7], [-3.11, -8.39, 31.11], [-1.99, -5.03, 30.65], [-5.03, -9.13, 30.95], [-3.98, -4.22, 30.71], [-7.88, -10.07, 42.97], [-7.13, -11.99, 42.71], [-3.76, -11.82, 42.5], [-1.78, -12.86, 41.98], [-8.07, -8.57, 41.1], [-3.12, -11.33, 40.45], [-4.94, -10.13, 39.71], [-1.41, -10.12, 39.64], [-6.76, -11.21, 39.0], [-3.22, -10.13, 38.27], [-8.07, -9.7, 37.54], [-7.35, -11.65, 36.84], [-6.33, -8.53, 36.79], [-1.93, -12.75, 36.14], [-8.15, -8.52, 35.39], [-3.24, -11.26, 34.66], [-5.09, -10.05, 34.03], [-1.58, -9.99, 33.88], [-6.93, -11.04, 33.41], [-3.47, -10.06, 32.56], [-1.33, -9.54, 31.57], [-1.46, -11.58, 30.78], [-6.95, -8.32, 30.86], [-3.19, -12.41, 31.84], [-1.54, -7.27, 30.19]], "relaxed_positions_A": [[-5.43, -11.48, 7.43], [-7.24, -12.53, 8.81], [-7.23, -10.44, 10.17], [-5.42, -11.48, 13.27], [-7.23, -12.52, 14.63], [-7.23, -10.43, 16.0], [-5.42, -11.48, 19.11], [-7.23, -12.52, 20.48], [-7.23, -10.43, 21.84], [-5.4, -11.39, 24.92], [-7.19, -12.46, 26.3], [-7.19, -10.4, 27.69], [-1.81, -11.48, 7.43], [-3.62, -12.53, 8.81], [-3.62, -10.44, 10.17], [-1.81, -11.48, 13.27], [-3.61, -12.52, 14.63], [-3.61, -10.43, 16.0], [-1.81, -11.48, 19.11], [-3.61, -12.52, 20.48], [-3.61, -10.43, 21.84], [-1.78, -11.44, 24.93], [-3.62, -12.45, 26.28], [-3.56, -10.39, 27.67], [-3.62, -8.35, 7.43], [-5.43, -9.4, 8.81], [-5.43, -7.31, 10.17], [-3.61, -8.35, 13.27], [-5.42, -9.39, 14.63], [-5.42, -7.3, 16.0], [-3.61, -8.35, 19.11], [-5.42, -9.39, 20.48], [-5.42, -7.3, 21.84], [-3.57, -8.28, 24.97], [-5.38, -9.33, 26.35], [-5.37, -7.25, 27.73], [-5.43, -5.22, 7.43], [-7.24, -6.27, 8.81], [-7.23, -4.18, 10.17], [-5.42, -5.22, 13.27], [-7.23, -6.26, 14.63], [-7.23, -4.17, 16.0], [-5.42, -5.22, 19.11], [-7.23, -6.26, 20.48], [-7.23, -4.17, 21.84], [-5.4, -5.18, 24.94], [-7.18, -6.2, 26.37], [-7.2, -4.11, 27.69], [-7.23, -8.35, 7.43], [-1.81, -9.4, 8.81], [-1.81, -7.31, 10.17], [-7.23, -8.35, 13.27], [-1.81, -9.39, 14.63], [-1.81, -7.3, 16.0], [-7.23, -8.35, 19.11], [-1.81, -9.39, 20.48], [-1.81, -7.3, 21.84], [-7.2, -8.28, 24.99], [-1.77, -9.36, 26.33], [-1.77, -7.27, 27.77], [-1.81, -5.22, 7.43], [-3.62, -6.27, 8.81], [-3.62, -4.18, 10.17], [-1.81, -5.22, 13.27], [-3.61, -6.26, 14.63], [-3.61, -4.17, 16.0], [-1.81, -5.22, 19.11], [-3.61, -6.26, 20.48], [-3.61, -4.17, 21.84], [-1.78, -5.21, 24.98], [-3.6, -6.21, 26.34], [-3.61, -4.11, 27.66], [-3.62, -2.09, 7.43], [-5.43, -3.14, 8.81], [-5.43, -1.05, 10.17], [-3.61, -2.09, 13.27], [-5.42, -3.13, 14.63], [-5.42, -1.04, 16.0], [-3.61, -2.09, 19.11], [-5.42, -3.13, 20.48], [-5.42, -1.04, 21.84], [-3.6, -2.05, 24.91], [-5.41, -3.08, 26.29], [-5.42, -0.98, 27.63], [-7.23, -2.09, 7.43], [-1.81, -3.14, 8.81], [-1.81, -1.05, 10.17], [-7.23, -2.09, 13.27], [-1.81, -3.13, 14.63], [-1.81, -1.04, 16.0], [-7.23, -2.09, 19.11], [-1.81, -3.13, 20.48], [-1.81, -1.04, 21.84], [-7.23, -2.06, 24.9], [-1.79, -3.09, 26.31], [-1.81, -0.98, 27.64], [-3.62, -14.61, 7.43], [-3.62, -0.0, 8.81], [-5.43, -13.57, 10.17], [-3.61, -14.61, 13.27], [-5.42, -15.65, 14.63], [-5.42, -13.57, 16.0], [-3.61, -14.61, 19.11], [-5.42, -15.65, 20.48], [-5.42, -13.57, 21.84], [-3.6, -14.55, 24.9], [-5.42, -15.6, 26.26], [-5.41, -13.51, 27.64], [-7.23, -14.61, 7.43], [-0.01, -0.0, 8.81], [-1.81, -13.57, 10.17], [-7.23, -14.61, 13.27], [0.0, 0.0, 14.63], [-1.81, -13.57, 16.0], [-7.23, -14.61, 19.11], [0.0, 0.0, 20.48], [-1.81, -13.57, 21.84], [-7.23, -14.54, 24.91], [0.0, 0.03, 26.26], [-1.82, -13.54, 27.66], [-5.36, -13.23, 43.04], [-4.6, -15.15, 42.78], [-8.47, -14.98, 42.57], [-4.68, -0.37, 42.05], [-5.55, -11.73, 41.17], [-7.83, -14.49, 40.52], [-2.41, -13.29, 39.78], [-6.12, -13.28, 39.71], [-4.24, -14.37, 39.06], [-7.93, -13.29, 38.34], [-5.55, -12.86, 37.61], [-4.83, -14.81, 36.91], [-3.81, -11.69, 36.86], [-4.83, -0.26, 36.21], [-5.63, -11.68, 35.46], [-7.88, -14.31, 34.68], [-2.45, -13.21, 33.99], [-6.14, -13.19, 33.85], [-4.21, -14.4, 33.21], [-7.91, -13.04, 32.46], [-5.6, -13.23, 31.49], [-3.8, -14.39, 30.94], [-4.68, -11.32, 30.74], [-5.49, -15.64, 30.61], [-6.73, -11.01, 31.12], [-1.02, -0.71, 43.04], [-7.5, -2.63, 42.78], [-4.13, -2.46, 42.57], [-2.15, -3.5, 42.05], [-3.02, -14.86, 41.17], [-3.49, -1.96, 40.52], [-5.31, -0.77, 39.78], [-1.78, -0.76, 39.71], [-7.13, -1.84, 39.06], [-3.6, -0.77, 38.34], [-1.21, -0.34, 37.61], [-0.49, -2.29, 36.91], [-8.51, -14.82, 36.86], [-2.3, -3.39, 36.21], [-3.1, -14.81, 35.46], [-3.57, -1.88, 34.83], [-5.37, -0.65, 34.06], [-1.84, -0.71, 34.02], [-7.2, -1.7, 33.4], [-3.65, -0.9, 32.73], [-1.34, -0.6, 31.75], [-0.22, -2.11, 30.62], [-7.29, -14.48, 30.76], [-2.21, -2.73, 30.73], [-1.94, -13.72, 30.17], [-5.72, -3.84, 43.04], [-4.97, -5.76, 42.78], [-1.6, -5.59, 42.57], [-6.85, -6.63, 42.05], [-5.91, -2.34, 41.17], [-0.96, -5.09, 40.52], [-2.78, -3.9, 39.78], [-6.48, -3.89, 39.71], [-4.6, -4.97, 39.06], [-1.06, -3.9, 38.34], [-5.91, -3.47, 37.61], [-5.19, -5.42, 36.91], [-4.17, -2.29, 36.86], [-7.0, -6.52, 36.21], [-5.99, -2.29, 35.46], [-1.07, -4.98, 34.71], [-2.9, -3.8, 34.05], [-6.58, -3.77, 34.0], [-4.76, -4.9, 33.3], [-1.17, -3.66, 32.66], [-6.12, -3.36, 31.77], [-5.72, -5.43, 31.11], [-4.23, -2.12, 31.0], [-0.96, -6.03, 32.27], [-5.93, -0.81, 31.46], [-3.19, -6.97, 43.04], [-2.44, -8.89, 42.78], [-6.3, -8.72, 42.57], [-4.32, -9.76, 42.05], [-3.38, -5.47, 41.17], [-5.66, -8.23, 40.52], [-7.48, -7.03, 39.78], [-3.95, -7.02, 39.71], [-2.07, -8.11, 39.06], [-5.76, -7.03, 38.34], [-3.38, -6.6, 37.61], [-2.66, -8.55, 36.91], [-1.64, -5.42, 36.86], [-4.47, -9.65, 36.21], [-3.46, -5.42, 35.46], [-5.77, -8.11, 34.73], [-7.57, -6.98, 34.07], [-4.1, -6.9, 33.96], [-2.24, -8.01, 33.3], [-5.91, -7.08, 32.48], [-3.56, -6.48, 31.76], [-3.1, -8.47, 31.17], [-2.04, -5.03, 30.73], [-5.06, -9.23, 31.15], [-3.99, -4.23, 30.99], [-7.89, -10.1, 43.04], [-7.13, -12.02, 42.78], [-3.77, -11.85, 42.57], [-1.79, -12.89, 42.05], [-8.08, -8.6, 41.17], [-3.13, -11.36, 40.52], [-4.95, -10.16, 39.78], [-1.42, -10.15, 39.71], [-6.77, -11.24, 39.06], [-3.23, -10.16, 38.34], [-8.08, -9.73, 37.61], [-7.36, -11.68, 36.91], [-6.34, -8.55, 36.86], [-1.94, -12.78, 36.21], [-8.16, -8.55, 35.46], [-3.22, -11.29, 34.74], [-5.07, -10.06, 34.09], [-1.55, -10.04, 33.97], [-6.9, -11.1, 33.48], [-3.45, -10.09, 32.68], [-1.32, -9.63, 31.68], [-1.49, -11.65, 30.8], [-6.96, -8.4, 30.89], [-3.17, -12.42, 31.95], [-1.52, -7.29, 30.32]], "largest_force_eV_per_A": 0.046}, "notes_on_the_results": {"warnings": ["The joined cell has rearranged, moving an atom of Ni in Ni₃S₂ by 2.3 Å, and another search could end elsewhere.", "Alone, the slab of Ni₃S₂ has rearranged, moving an atom of Ni by 2.1 Å, much as in the joined cell. Its bare levels are that slab's, and the work is measured against it."]}, "run_times": ["structure search with the learned potential PET-MAD and D3 (245 atoms): 672 s on 16 vCPUs (AMD EPYC).", "r²SCAN+rVV10 potentials and edges of a bulk crystal in our DFT code (3 atoms): 4 s on 16 vCPUs (AMD EPYC).", "HSE06 band edges of a bulk crystal in our DFT code (3 atoms): 5 s on 16 vCPUs (AMD EPYC).", "r²SCAN+rVV10 relaxation of a slab in our DFT code, 7 runs (120 to 245 atoms): 32 to 2,303 s each on 16 vCPUs (AMD EPYC, Intel Xeon).", "r²SCAN+rVV10 single point of a slab in our DFT code, 3 runs (245 atoms): 268 to 397 s each on 60 vCPUs (Intel Xeon).", "r²SCAN+rVV10 single point of a slab in our DFT code, 4 runs (120 to 125 atoms): 103 to 209 s each on 16 vCPUs (Intel Xeon)."]}